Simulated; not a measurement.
{"formula": "PdSi2", "space_group": "Cmce", "property": "orbital make-up of the electronic states", "method": {"name": "r²SCAN, with Löwdin's projections of the states", "program": "our DFT code", "known_error": "In our tests on 61 crystals, our DFT code and VASP agreed within 0.05 eV on a centre and 1 point on a share nine times in ten, but another choice of orbitals often changes a share by 10 to 60% of itself, and typically moves a centre by 0.1 eV, or by 0.3 for an early metal's d and 0.7 for a metal's p."}, "notes": ["Our DFT code projects the states on free atoms' orbitals, made orthogonal by Löwdin's method, and our own script averages over energy, so counts and shares are approximate.", "A shell's centre is the mean energy of the middle 80% of its filled states, over all its element's atoms, and its marks are the means around their 10% and 90% points. Its count includes its share of the bonds, so a formally empty shell has one too.", "Energies are from the Fermi level, and states are counted down to −12 eV, or −17 for Si 3p. A shell may have gaps between its marks, so its centre is a mean and needn't be a level. Weight in a distant band can pull a mark far out, and the centre too.", "Densities of states are of both spins, and are converged to about 5%, except beside narrow peaks and in dips. Those at the Fermi level are averaged over about 0.1 eV, so beside a steep edge they take in its tail.", "The rest of the states lies in shells that aren't named, such as most elements' outer s, or in no orbital, as between the atoms. Most metals' empty p shells aren't projected on, so their neighbours' counts and shares take in part of that weight."], "values": {"filled_shells": {"Pd 4d": {"electrons_per_atom": 9.2, "centre_eV": -5.25, "lower_mark_eV": -7.5, "upper_mark_eV": -3.1}, "Si 3p": {"electrons_per_atom": 2.6, "centre_eV": -4.73, "lower_mark_eV": -9.4, "upper_mark_eV": -1.4}}, "states_at_the_fermi_level_per_eV_per_atom": 0.33, "mean_states_per_eV_per_atom_in_ranges_from_the_fermi_level": {"−1.5 to 0 eV": 0.23, "−0.3 to 0 eV": 0.32, "0 to 0.3 eV": 0.33, "0 to 1.5 eV": 0.4}, "shares_at_the_fermi_level_percent": {"Si 3p": 43, "Pd 4d": 22, "the rest": 35}, "states_at_the_fermi_level_per_eV_per_atom_of_its_element": {"Pd 4d": 0.22, "Si 3p": 0.21}}, "structure": {"cell": {"a": 11.125, "b": 5.776, "c": 5.762}, "sites": [["Pd", "8d", 0.1207, 0, 0], ["Si", "8e", 0.25, 0.2428, 0.25], ["Si", "8f", 0, 0.1469, 0.3523]], "relaxed_in": "r²SCAN", "starting_structure": "a guess, made by putting other elements into a known structure and scaling its cell"}, "ground_state": {"method": "r²SCAN", "program": "our DFT code", "energy_above_hull_meV_per_atom": 222, "magnetic_order": "none"}, "notes_on_the_results": {"notes": ["Within 1.5 eV of the Fermi level the density of states, per eV and atom and averaged over about 0.1 eV, is highest (0.51) at +0.85 eV. Within 1.5 eV of the Fermi level it is lowest (0.13) at −0.90 eV."]}, "run_times": {"this_property": ["Our DFT code, r²SCAN single point with density of states (12 atoms, 294 k-points, 2,028-point k-mesh for the density of states): 13 s on 16 vCPUs (AMD EPYC)."]}}